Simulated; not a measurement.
{"series": "Wet etching by HF₂⁻, with 6 further water molecules: Si(SiH₃)–SiH₃, with OH or F on the centre", "what_changes": "the number of F groups on the centre", "about": "These values are gathered from the members' own records, and the series may have further members that aren't given here. A pair of members is compared in the methods that have both. The methods disagree on it if two put it in opposite orders, each by more than any stated margin, and it's otherwise too close to tell if one is within that margin. Signs are counted likewise. A percentage is null where the mean size is within the margin. Agreement between methods doesn't show that they're right.", "quantities": [{"quantity": "the free-energy barrier at 25 °C, in kJ/mol, as the largest rise from the separate reactants, their complex or an intermediate", "methods_and_checks": ["Each cluster is a free molecule, whose name gives the bond that breaks after a dash, or as atoms 1 and 2 of its SMILES, and one step's rate isn't a film's etch rate. The functionals' values are def2-TZVPD single points by PySCF 2.15.1, in SMD water unless another continuum is named, on B3LYP-D4's structures, which a learned potential proposed, and with B3LYP-D4's vibrations. Any CCSD(T) is Psi4 1.11's DLPNO, with MP2's correction to the basis limit and ωB97M-V's solvation. The separate reactants are the cluster alone, and the etchant with its waters, each at 1 mol/L but for water, which is pure. Every method's barrier is along the path whose top is the lowest found by ωB97M-V, though it may start from a minimum beside that path, and every method's highest free energy is on that same path, which needn't be the lowest by the other methods. These calculations missed their check against measurements. ωB97M-V's barriers are 13 kJ/mol (17%) off on average for molecules in water, and order 49 of 53 clearly different pairs rightly, but its differences are about as far off as the measured ones are large. Against films' etch rates it's 27 kJ/mol (30%) off for Si, Ge and their compounds, and 44 (54%) too low for metals' oxides. It orders only 24 of 35 clear pairs of films rightly, and wrongly makes nitride faster than silica in dilute HF, and Ge slower than Si in H₂O₂."], "members": [{"member": "Si(SiH₃)(OH)₂–SiH₃", "note": "Associative.", "ωB97M-V": 57.1, "PBE0-D3(BJ)": 56.5, "r²SCAN-D4": 53.3, "LC-ωPBE-D3(BJ)": 73.2, "ωB97M-V in C-PCM": 55.4}, {"member": "Si(SiH₃)F₂–SiH₃", "note": "Associative. Its record lists a doubt.", "ωB97M-V": 41.1, "PBE0-D3(BJ)": 55.1, "r²SCAN-D4": 47.2, "LC-ωPBE-D3(BJ)": 65.9, "ωB97M-V in C-PCM": 51.2}], "agreement": {"margin": 4.0, "all methods": {"on_each_member's_sign": {"agree": 2, "disagree": 0}, "on_each_pair's_order": {"agree": 0, "disagree": 0, "too_close_to_tell": 1}}, "PBE0-D3(BJ) against ωB97M-V": {"on_each_member's_sign": {"agree": 2, "disagree": 0}, "on_each_pair's_order": {"agree": 0, "disagree": 0, "too_close_to_tell": 1}, "mean_difference": 6.7, "mean_absolute_difference_as_percent_of_the_mean_size": 14.9, "mean_absolute_difference_in_changes_between_members_as_percent_of_their_mean_size": 91.3}, "r²SCAN-D4 against ωB97M-V": {"on_each_member's_sign": {"agree": 2, "disagree": 0}, "on_each_pair's_order": {"agree": 1, "disagree": 0}, "mean_difference": 1.15, "mean_absolute_difference_as_percent_of_the_mean_size": 10.1, "mean_absolute_difference_in_changes_between_members_as_percent_of_their_mean_size": 61.9}, "LC-ωPBE-D3(BJ) against ωB97M-V": {"on_each_member's_sign": {"agree": 2, "disagree": 0}, "on_each_pair's_order": {"agree": 1, "disagree": 0}, "mean_difference": 20.5, "mean_absolute_difference_as_percent_of_the_mean_size": 41.6, "mean_absolute_difference_in_changes_between_members_as_percent_of_their_mean_size": 54.4}, "ωB97M-V in C-PCM against ωB97M-V": {"on_each_member's_sign": {"agree": 2, "disagree": 0}, "on_each_pair's_order": {"agree": 1, "disagree": 0}, "mean_difference": 4.2, "mean_absolute_difference_as_percent_of_the_mean_size": 12.0, "mean_absolute_difference_in_changes_between_members_as_percent_of_their_mean_size": 73.8}}}, {"quantity": "the path's highest free energy above the separate reactants at 25 °C, in kJ/mol", "methods_and_checks": ["Each cluster is a free molecule, whose name gives the bond that breaks after a dash, or as atoms 1 and 2 of its SMILES, and one step's rate isn't a film's etch rate. The functionals' values are def2-TZVPD single points by PySCF 2.15.1, in SMD water unless another continuum is named, on B3LYP-D4's structures, which a learned potential proposed, and with B3LYP-D4's vibrations. Any CCSD(T) is Psi4 1.11's DLPNO, with MP2's correction to the basis limit and ωB97M-V's solvation. The separate reactants are the cluster alone, and the etchant with its waters, each at 1 mol/L but for water, which is pure. Every method's barrier is along the path whose top is the lowest found by ωB97M-V, though it may start from a minimum beside that path, and every method's highest free energy is on that same path, which needn't be the lowest by the other methods. These calculations missed their check against measurements. ωB97M-V's barriers are 13 kJ/mol (17%) off on average for molecules in water, and order 49 of 53 clearly different pairs rightly, but its differences are about as far off as the measured ones are large. Against films' etch rates it's 27 kJ/mol (30%) off for Si, Ge and their compounds, and 44 (54%) too low for metals' oxides. It orders only 24 of 35 clear pairs of films rightly, and wrongly makes nitride faster than silica in dilute HF, and Ge slower than Si in H₂O₂."], "members": [{"member": "Si(SiH₃)(OH)₂–SiH₃", "ωB97M-V": 57.1, "PBE0-D3(BJ)": 56.5, "r²SCAN-D4": 53.3, "LC-ωPBE-D3(BJ)": 73.2, "ωB97M-V in C-PCM": 55.4}, {"member": "Si(SiH₃)F₂–SiH₃", "ωB97M-V": 41.1, "PBE0-D3(BJ)": 55.1, "r²SCAN-D4": 47.2, "LC-ωPBE-D3(BJ)": 65.9, "ωB97M-V in C-PCM": 51.2}], "agreement": {"margin": 4.0, "all methods": {"on_each_member's_sign": {"agree": 2, "disagree": 0}, "on_each_pair's_order": {"agree": 0, "disagree": 0, "too_close_to_tell": 1}}, "PBE0-D3(BJ) against ωB97M-V": {"on_each_member's_sign": {"agree": 2, "disagree": 0}, "on_each_pair's_order": {"agree": 0, "disagree": 0, "too_close_to_tell": 1}, "mean_difference": 6.7, "mean_absolute_difference_as_percent_of_the_mean_size": 14.9, "mean_absolute_difference_in_changes_between_members_as_percent_of_their_mean_size": 91.3}, "r²SCAN-D4 against ωB97M-V": {"on_each_member's_sign": {"agree": 2, "disagree": 0}, "on_each_pair's_order": {"agree": 1, "disagree": 0}, "mean_difference": 1.15, "mean_absolute_difference_as_percent_of_the_mean_size": 10.1, "mean_absolute_difference_in_changes_between_members_as_percent_of_their_mean_size": 61.9}, "LC-ωPBE-D3(BJ) against ωB97M-V": {"on_each_member's_sign": {"agree": 2, "disagree": 0}, "on_each_pair's_order": {"agree": 1, "disagree": 0}, "mean_difference": 20.5, "mean_absolute_difference_as_percent_of_the_mean_size": 41.6, "mean_absolute_difference_in_changes_between_members_as_percent_of_their_mean_size": 54.4}, "ωB97M-V in C-PCM against ωB97M-V": {"on_each_member's_sign": {"agree": 2, "disagree": 0}, "on_each_pair's_order": {"agree": 1, "disagree": 0}, "mean_difference": 4.2, "mean_absolute_difference_as_percent_of_the_mean_size": 12.0, "mean_absolute_difference_in_changes_between_members_as_percent_of_their_mean_size": 73.8}}}]}